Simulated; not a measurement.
{"material": "amorphous Si₇₇Y₂₃ oxynitride with 37% N", "family": "silicate, aluminate and oxynitride glasses", "design": {"Al": 0, "Mg": 0, "Sr": 0, "La": 0, "Y": 23, "Sc": 0, "Ta": 0, "Ti": 0, "nitrogen": 37}, "nominal_atomic_percent": {"Si": 29.72, "Y": 8.88, "O": 38.68, "N": 22.72}, "method": "One small cell of this glass, which a learned potential quenched from the melt. r²SCAN in the DFT code relaxed the atoms without spin, in a cell whose volume the potential had set, and HSE06 was run on the result. A gap lies between a cell's highest filled and lowest empty levels at Γ, so tail and defect states count. The formation energy is from the elements' crystals and O₂ and N₂ molecules, with no correction. The quench is many orders of magnitude faster than any real melt's, and the glass has no hydrogen or pores, so a deposited film may be denser or lighter. This composition may crystallise, unmix or lose nitrogen when it is really melted.", "check_against_measurements": "None of these values has been checked against measurements.", "atoms_in_the_cell": {"N": 19, "O": 32, "Si": 25, "Y": 7}, "shows_crystalline_order": false, "formation_energy_ev_per_atom": -2.322, "r2scan_gap_ev": 3.43, "hse06_gap_ev": 4.399, "relaxation": {"converged": true, "steps": 5, "energy_change_ev": -0.107, "largest_force_left_ev_per_angstrom": 0.063}, "structure_from_the_learned_potential": {"cubic_cell_side_angstrom": 10.241, "positions_angstrom": {"N": [[4.75, 2.151, 6.942], [7.45, 2.076, 5.856], [7.205, 5.533, 1.906], [4.705, 4.327, 2.763], [0.985, 9.445, 6.896], [3.138, 7.056, 9.428], [7.738, 8.418, 7.963], [9.82, 7.324, 6.016], [8.573, 0.819, 8.081], [9.231, 4.468, 6.126], [6.478, 4.322, 5.649], [5.038, 4.956, 10.239], [2.132, 5.35, 0.704], [2.378, 7.595, 5.214], [6.044, 1.751, 2.167], [8.211, 9.626, 5.476], [5.776, 6.096, 7.714], [3.559, 7.366, 2.23], [8.658, 3.439, 3.53]], "O": [[1.675, 1.184, 0.334], [0.763, 1.703, 2.798], [0.017, 6.484, 9.477], [1.12, 7.959, 1.01], [4.6, 1.95, 4.256], [9.05, 2.252, 1.156], [1.101, 5.294, 4.993], [4.565, 9.016, 4.301], [4.734, 6.51, 5.225], [7.332, 6.171, 9.545], [9.123, 6.025, 3.724], [3.22, 2.326, 2.059], [2.982, 3.715, 5.494], [6.652, 3.569, 8.314], [2.986, 4.238, 8.528], [0.323, 3.908, 9.288], [2.775, 10.06, 2.472], [9.463, 9.266, 9.877], [8.669, 0.807, 3.437], [9.763, 5.157, 1.422], [5.35, 9.539, 1.964], [0.402, 9.205, 4.227], [10.057, 1.414, 5.837], [5.506, 8.29, 9.324], [1.371, 1.86, 7.788], [2.534, 1.121, 5.63], [8.434, 8.618, 2.802], [7.188, 10.123, 0.122], [4.926, 1.063, 10.066], [7.183, 7.082, 5.693], [3.051, 9.619, 8.941], [4.347, 8.423, 7.018]], "Si": [[9.808, 5.774, 5.202], [3.709, 2.282, 5.621], [3.963, 8.943, 2.668], [5.677, 5.022, 1.633], [8.583, 0.897, 6.41], [8.085, 3.627, 5.224], [2.48, 7.082, 0.965], [3.371, 5.291, 9.688], [4.692, 2.638, 2.696], [9.107, 9.522, 3.921], [9.392, 2.09, 2.697], [2.066, 1.196, 1.916], [5.915, 0.556, 0.952], [8.294, 8.096, 6.335], [6.209, 2.97, 6.793], [6.077, 5.93, 6.032], [0.943, 8.373, 5.577], [8.129, 9.772, 9.047], [4.016, 8.366, 8.654], [3.937, 7.996, 5.499], [6.604, 7.342, 8.597], [0.499, 5.158, 0.061], [1.197, 0.804, 6.515], [6.23, 4.996, 8.971], [8.582, 4.921, 2.627]], "Y": [[6.363, 0.49, 4.028], [9.036, 7.471, 1.095], [10.019, 1.812, 9.598], [1.216, 4.052, 6.979], [3.017, 5.551, 3.985], [1.037, 8.431, 8.948], [3.405, 1.693, 8.899]]}}, "structure_relaxed_by_dft": {"cubic_cell_side_angstrom": 10.241, "positions_angstrom": {"N": [[4.747, 2.155, 6.949], [7.469, 2.097, 5.882], [7.225, 5.52, 1.891], [4.739, 4.327, 2.784], [0.995, 9.451, 6.887], [3.109, 7.06, 9.43], [7.738, 8.418, 7.948], [9.829, 7.328, 5.986], [8.583, 0.813, 8.096], [9.233, 4.485, 6.111], [6.473, 4.322, 5.643], [5.039, 4.988, 0.008], [2.141, 5.351, 0.726], [2.372, 7.597, 5.187], [6.05, 1.724, 2.177], [8.235, 9.63, 5.491], [5.775, 6.099, 7.687], [3.543, 7.358, 2.241], [8.651, 3.432, 3.528]], "O": [[1.669, 1.189, 0.361], [0.766, 1.702, 2.824], [0.024, 6.457, 9.481], [1.104, 7.954, 1.035], [4.628, 1.972, 4.259], [9.054, 2.235, 1.167], [1.117, 5.294, 4.993], [4.547, 9.024, 4.31], [4.733, 6.519, 5.21], [7.317, 6.209, 9.533], [9.145, 6.01, 3.698], [3.228, 2.327, 2.069], [2.989, 3.718, 5.483], [6.633, 3.591, 8.326], [2.999, 4.264, 8.517], [0.364, 3.9, 9.292], [2.772, 10.055, 2.479], [9.431, 9.227, 9.889], [8.653, 0.8, 3.437], [9.77, 5.126, 1.41], [5.343, 9.519, 1.97], [0.407, 9.22, 4.212], [10.066, 1.435, 5.841], [5.486, 8.279, 9.317], [1.39, 1.861, 7.771], [2.547, 1.128, 5.606], [8.417, 8.61, 2.824], [7.164, 10.108, 0.107], [4.906, 1.074, 10.105], [7.2, 7.068, 5.673], [3.034, 9.615, 8.936], [4.324, 8.422, 7.019]], "Si": [[9.824, 5.775, 5.182], [3.721, 2.286, 5.616], [3.952, 8.936, 2.679], [5.69, 5.025, 1.635], [8.602, 0.901, 6.426], [8.087, 3.634, 5.222], [2.461, 7.083, 0.98], [3.364, 5.303, 9.691], [4.705, 2.643, 2.693], [9.1, 9.527, 3.926], [9.389, 2.084, 2.709], [2.069, 1.2, 1.941], [5.901, 0.533, 0.957], [8.298, 8.092, 6.322], [6.205, 2.986, 6.8], [6.076, 5.932, 6.011], [0.945, 8.387, 5.562], [8.12, 9.765, 9.043], [3.996, 8.365, 8.657], [3.924, 7.99, 5.507], [6.588, 7.352, 8.563], [0.518, 5.144, 0.066], [1.215, 0.81, 6.498], [6.226, 5.024, 8.97], [8.595, 4.897, 2.612]], "Y": [[6.327, 0.486, 4.035], [9.04, 7.459, 1.104], [10.036, 1.841, 9.614], [1.215, 4.049, 6.96], [3.02, 5.542, 3.966], [1.008, 8.398, 8.944], [3.397, 1.691, 8.919]]}}, "run_times": ["a learned potential's quench at 7 K/ps in LAMMPS, 4 melts to a run, 4 runs (399 atoms): 5,971 to 6,051 s each on 4 vCPUs (AMD EPYC).", "a learned potential's quench of 6 small cells in LAMMPS (83 atoms): 308 s on 4 vCPUs (AMD EPYC).", "r²SCAN relaxation, 6 runs (80 to 83 atoms): 28 to 69 s each on 16 vCPUs (AMD EPYC, Intel Xeon).", "r²SCAN single point, 6 runs (80 to 83 atoms): 8 to 12 s each on 16 vCPUs (AMD EPYC).", "HSE06 single point, 6 runs (80 to 83 atoms): 16 to 21 s each on 16 vCPUs (AMD EPYC)."]}